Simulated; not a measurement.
{"series": "Adsorption of EtOH on F-ended (0001) faces of semiconductors", "what_changes": "the compound", "about": "These values are gathered from the members' own records, and the series may have further members that aren't given here. A pair of members is compared in the methods that have both. The methods disagree on it if two put it in opposite orders, each by more than any stated margin, and it's otherwise too close to tell if one is within that margin. Signs are counted likewise. A percentage is null where the mean size is within the margin. Agreement between methods doesn't show that they're right.", "quantities": [{"quantity": "adsorption energy, in eV", "methods_and_checks": ["Plane-wave PAW DFT, with one adsorbate in a periodic slab's cell. A learned potential proposed the poses, r²SCAN+rVV10 relaxed the best, and the other functionals took its lowest structure, which they relaxed again on metals and left as it was elsewhere, so another form may be lower in them. Each value is for the lowest structure found in which the adsorbate stays whole, counted from the clean slab and the free adsorbate, and is negative for binding. A member that reacted in every start, or in effect in its lowest structure, is missing. Reactions weren't searched for and no barrier was calculated, so a member with no remark on a lower product may be only metastable too. Members can also differ in their cell, as each one's coverage shows, and unlike surfaces in their slab's thickness and in how fully they're ended."], "members": [{"member": "AlN(0001), with three F for every four top Al atoms", "note": "1.0 per nm²; O bonded to the surface's Al at 1.84 Å, hydrogen-bonded, with 3 Al–F bonds of the slab opened; its class is unchecked against measurements", "r²SCAN+rVV10": -2.62, "rev-vdW-DF2": -2.32, "RPBE-D3": -2.29, "HSE06-D3": -2.59, "ωB97M-V": -2.52}, {"member": "GaN(0001), with three F for every four top Ga atoms", "note": "1.0 per nm²; O bonded to the surface's Ga at 1.91 Å, hydrogen-bonded, with 3 Ga–F bonds of the slab opened; its class is unchecked against measurements", "r²SCAN+rVV10": -2.11, "rev-vdW-DF2": -1.84, "RPBE-D3": -1.81, "HSE06-D3": -2.13, "ωB97M-V": -2.05}, {"member": "fluorinated wurtzite ZnO(0001), with 5.6 bridging F per nm²", "note": "0.9 per nm²; O bonded to the surface's Zn at 2.00 Å, hydrogen-bonded, with 4 Zn–F bonds of the slab opened; its class is unchecked against measurements", "r²SCAN+rVV10": -1.41, "rev-vdW-DF2": -1.24, "RPBE-D3": -1.31, "HSE06-D3": -1.4, "ωB97M-V": -1.31}], "agreement": {"margin": 0.05, "all methods": {"on_each_member's_sign": {"agree": 3, "disagree": 0}, "on_each_pair's_order": {"agree": 3, "disagree": 0}}, "rev-vdW-DF2 against r²SCAN+rVV10": {"on_each_member's_sign": {"agree": 3, "disagree": 0}, "on_each_pair's_order": {"agree": 3, "disagree": 0}, "mean_difference": 0.247, "mean_absolute_difference_as_percent_of_the_mean_size": 12.1, "mean_absolute_difference_in_changes_between_members_as_percent_of_their_mean_size": 10.7}, "RPBE-D3 against r²SCAN+rVV10": {"on_each_member's_sign": {"agree": 3, "disagree": 0}, "on_each_pair's_order": {"agree": 3, "disagree": 0}, "mean_difference": 0.243, "mean_absolute_difference_as_percent_of_the_mean_size": 11.9, "mean_absolute_difference_in_changes_between_members_as_percent_of_their_mean_size": 19.0}, "HSE06-D3 against r²SCAN+rVV10": {"on_each_member's_sign": {"agree": 3, "disagree": 0}, "on_each_pair's_order": {"agree": 3, "disagree": 0}, "mean_difference": 0.00667, "mean_absolute_difference_as_percent_of_the_mean_size": 1.0, "mean_absolute_difference_in_changes_between_members_as_percent_of_their_mean_size": 4.1}, "ωB97M-V against r²SCAN+rVV10": {"on_each_member's_sign": {"agree": 3, "disagree": 0}, "on_each_pair's_order": {"agree": 3, "disagree": 0}, "mean_difference": 0.0867, "mean_absolute_difference_as_percent_of_the_mean_size": 4.2, "mean_absolute_difference_in_changes_between_members_as_percent_of_their_mean_size": 3.3}}}]}